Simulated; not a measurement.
{"property": "local vibrational modes of a defect", "host": "wurtzite GaN", "formula": "GaN", "defect": "Li on a site of Ga paired with Sc on a site of Ga", "symbol": "Li_Ga–Sc_Ga", "charge": "-2", "space_group_of_the_host": "P6_3mc", "series": ["Local modes of Li on a site of Ga paired with another defect, in wurtzite GaN", "Local modes of Li_Ga–Sc_Ga in wurtzite GaN, by charge", "Local modes of Li_Ga–Sc_Ga(-2) across hosts"], "method": "Every value is calculated by DFT, and not measured, in the plane-wave PAW program VASP 6.6.1, and is in the meta-GGA r²SCAN unless it's under another method's name. The cell has 72 sites, on the lattice of r²SCAN in our DFT code, with one mean-value k-point, a cutoff of 500 eV and the PAW files Ga_d_GW, Li_sv_GW, N_GW_new and Sc_sv_GW. Its charge has a uniform background, and its forces no correction for that. Each run began with a rough one in PBEsol, from neutral atoms, whose mismatch in charge can set off a BRMIX warning there. The form and spin that it starts from were the lowest at this charge in HSE06, in a search of many sites, shapes and spins in our DFT code, on an earlier build, in which this charge is stable for some Fermi levels. That leaves out states whose carrier spreads into the host's bands. Such a search misses a lower form in about 4% of cases. r²SCAN relaxed that start, and moved the light atom (Li#1) by ±0.02 Å along three axes. The other force constants began as the perfect supercell's in r²SCAN, with guessed springs for new bonds. Those that a local mode needs were then calculated, by further moves along it, until at least 95% of it lay along calculated moves. That analysis is by our own code. To compare methods, the screened hybrid HSE06 and the GGAs PBEsol and RPBE were each set to relax the defect in that cell, and to move it there along the highest of those modes, up to three (only the highest of a degenerate set), allowing for a small change in their shape. All keep that one lattice. Each method's own would change its values. There is no dispersion term, spin–orbit coupling, temperature or zero-point expansion of the lattice.", "lab_check": "For modes of heavier atoms, r²SCAN passed a check against 45 measured lines in semiconductors, with none in an oxide. It found no mode for one. Its harmonic values of the rest were 2.0% off on average and 9% at worst, and its changes between defects in one host were 8% off, with the right sign in 269 of the 270 that were over 3%. HSE06 was about 2% off, and PBEsol and RPBE 3 to 4% too low. Over both H and heavier atoms, 45 isotope shifts were 4.6% off. Most of the measured lines were read in abstracts, reviews and tables, and no mode in a gap of the host's bands was among them.", "known_error": "In 95 defects in oxides, nitrides and other crystals with wide gaps, a cell of about twice this size changed local modes by 0.5% on average and 2.6% at most, but for one that relaxed otherwise. A 2×2×2 k-mesh changed those of about 120 defects by 0.2% on average and 3% at most. Harder PAW files at 950 eV changed 115 defects' modes by 0.5% on average and 7% at most. Moving every atom changed three defects' by at most 0.2%. A mode near a band's edge can count as local in one cell and not in another, and one can be missed if it's weakly localised, above all in a gap, or if it lies mostly on a displaced neighbour. Under 1,000 cm⁻¹ HSE06's values, which come from its forces, are now and then rough. ", "definitions": "A local mode here lies outside the perfect crystal's phonon bands (over 1% above their top, or in a gap and 2.5% clear of them), and has at least 30% of its kinetic energy on the light atoms and their neighbours. The defect's other atoms may have modes of their own, which are given apart, and only where they were calculated and lie over 2% above the bands. The point group is that of the atoms within about 3 Å of the defect, to 0.05 Å. Modes that it makes degenerate are given as one, at their mean, since the cell's shape and its k-points can split them, and can lower the point group too. Wavenumbers are harmonic unless they're called anharmonic, and are for each element's commonest isotope. Whether a mode shows in infrared absorption or Raman scattering isn't calculated. A light atom's force constants and own wavenumbers are with every other atom held, along its three principal axes, and aren't lines of a spectrum. Its quartiles are those of the wavenumbers among which its kinetic energy along that axis is shared once all atoms move. Inside the host's bands these are rough, since they rest mostly on the perfect crystal's force constants, and are no sharp lines. A small v is a vacancy.", "structure_in_r²SCAN": {"shape": "One Sc lies on a 4-fold site of Ga, with 4 N at 1.97 to 2.11 Å. One Li lies on a 4-fold site of Ga, with 4 N at 2.01 to 2.05 Å. Those two atoms are 3.11 Å apart.", "point_group": "Cs", "atoms_Å": {"Li#1": "0.000 0.000 0.000", "N#2": "0.033 1.904 -0.641", "N#3": "-1.637 -0.969 -0.647", "N#4": "-0.062 0.038 2.026", "N#5": "1.699 -0.977 -0.598", "Sc#6": "1.600 -0.917 2.502", "Ga#7": "1.612 -0.928 -2.509", "Ga#8": "-1.563 -2.728 0.011"}, "largest_force_left_eV/Å": 0.004}, "electrons_in_r²SCAN": {"net_spin_μB": 0, "least_gap_within_one_spin_at_the_k_point_eV": 3.38, "energies_of_other_net_spins_above_it_unrelaxed_eV": {"2 μB": 3.41}}, "top_of_the_host's_phonon_bands_in_r²SCAN": "742 cm⁻¹, from the force constants of a perfect cell of 156 sites. Those lack the long-range field of the longest longitudinal optical waves, which may lie higher, or in a gap. Without that field a gap among the optical bands can also close, and a mode in it then isn't listed.", "local_modes": [{"r²SCAN_wavenumber_cm⁻¹": 761, "degeneracy": 1, "lies": "3% above the host's phonon bands, but so near them that the longest longitudinal optical waves, which the cell lacks, may reach it", "motion": "It's mostly a motion of other atoms, with under a tenth of its kinetic energy on Li#1.", "shares_of_its_kinetic_energy": {"N#4": 0.25, "N#3": 0.22, "N#2": 0.18, "Sc#6": 0.03}, "moves_for_a_longest_of_1": {"Li#1": "-0.17 0.14 0.08", "N#2": "0.77 -0.10 -0.33", "N#3": "0.52 -0.75 -0.26", "N#4": "0.79 -0.62 -0.04", "N#5": "-0.07 -0.14 0.08", "Sc#6": "-0.15 0.11 -0.02", "Ga#8": "-0.02 0.07 -0.02"}, "changes_of_bonds_with_those_moves": {"Li#1–N#4": -0.17, "Li#1–N#5": 0.22}, "by_method_cm⁻¹": {"r²SCAN": 761, "HSE06": 768, "PBEsol": 739, "RPBE": 745}, "methods'_range_as_%_of_their_mean": 3.8}, {"r²SCAN_wavenumber_cm⁻¹": 760, "degeneracy": 1, "lies": "2% above the host's phonon bands, but so near them that the longest longitudinal optical waves, which the cell lacks, may reach it", "motion": "It's mostly a motion of other atoms, with under a tenth of its kinetic energy on Li#1.", "shares_of_its_kinetic_energy": {"N#4": 0.43, "N#2": 0.09, "N#3": 0.08, "N#5": 0.08}, "moves_for_a_longest_of_1": {"Li#1": "0.12 0.16 -0.01", "N#2": "-0.36 -0.09 -0.25", "N#3": "0.00 -0.25 0.35", "N#4": "-0.61 -0.79 0.00", "N#5": "-0.22 -0.37 -0.02", "Sc#6": "0.05 0.04 0.00"}, "changes_of_bonds_with_those_moves": {"Li#1–N#3": 0.17, "Li#1–N#2": -0.16}, "isotopes_in_r²SCAN": [{"change": "¹⁵N in place of ¹⁴N at N#4", "wavenumber_cm⁻¹": 753, "shift_cm⁻¹": -6.7}], "by_method_cm⁻¹": {"r²SCAN": 760, "HSE06": 764, "PBEsol": 735, "RPBE": 740}, "methods'_range_as_%_of_their_mean": 4.0}, {"r²SCAN_wavenumber_cm⁻¹": 756, "degeneracy": 1, "lies": "2% above the host's phonon bands, but so near them that the longest longitudinal optical waves, which the cell lacks, may reach it", "motion": "It's mostly a motion of other atoms, with under a tenth of its kinetic energy on Li#1.", "shares_of_its_kinetic_energy": {"N#2": 0.28, "N#3": 0.25, "N#4": 0.13, "Sc#6": 0.02}, "moves_for_a_longest_of_1": {"Li#1": "-0.04 0.00 -0.15", "N#2": "0.76 0.22 0.61", "N#3": "0.18 -0.72 0.60", "N#4": "-0.58 0.36 0.02", "N#5": "0.01 0.05 -0.03", "Sc#6": "0.14 -0.08 0.03", "Ga#8": "0.00 0.09 -0.04"}, "changes_of_bonds_with_those_moves": {"Li#1–N#4": 0.19}, "by_method_cm⁻¹": {"r²SCAN": 756, "HSE06": 760, "PBEsol": 732, "RPBE": 736}, "methods'_range_as_%_of_their_mean": 3.8}, {"r²SCAN_wavenumber_cm⁻¹": 519, "degeneracy": 1, "lies": "in the gap between the host's phonon bands, from 342 to 538 cm⁻¹", "shares_of_its_kinetic_energy": {"Li#1": 0.54, "N#2": 0.19, "N#3": 0.12}, "moves_for_a_longest_of_1": {"Li#1": "0.61 -0.48 0.63", "N#2": "0.01 0.39 -0.15", "N#3": "-0.27 -0.17 -0.11", "N#4": "-0.01 0.01 -0.07", "N#5": "-0.05 0.03 0.06"}, "changes_of_bonds_with_those_moves": {"Li#1–N#3": 0.81, "Li#1–N#2": 1.07, "Li#1–N#4": -0.67, "Li#1–N#5": -0.62}, "direction_of_Li#1's_move": "51° from the c axis", "isotopes_in_r²SCAN": [{"change": "⁶Li in place of ⁷Li at Li#1", "no_value": "It then mixes with other modes, or no longer counts as local."}]}, {"r²SCAN_wavenumber_cm⁻¹": 503, "degeneracy": 1, "lies": "in the gap between the host's phonon bands, from 342 to 538 cm⁻¹", "motion": "It's mostly a motion of other atoms, with under a tenth of its kinetic energy on Li#1.", "shares_of_its_kinetic_energy": {"N#4": 0.42, "N#5": 0.1, "Li#1": 0.09, "N#2": 0.07, "N#3": 0.06, "Sc#6": 0.05}, "moves_for_a_longest_of_1": {"Li#1": "-0.18 0.07 -0.61", "N#2": "-0.01 0.40 -0.12", "N#3": "-0.31 -0.18 -0.11", "N#4": "0.01 -0.01 1.00", "N#5": "0.38 -0.22 -0.20", "Sc#6": "-0.14 0.08 -0.09", "Ga#7": "-0.03 0.01 0.05"}, "changes_of_bonds_with_those_moves": {"Li#1–N#2": 0.16, "Li#1–N#4": 1.6, "Li#1–N#5": 0.49}, "isotopes_in_r²SCAN": [{"change": "⁶Li in place of ⁷Li at Li#1", "wavenumber_cm⁻¹": 503, "shift_cm⁻¹": 0.2}, {"change": "¹⁵N in place of ¹⁴N at N#4", "wavenumber_cm⁻¹": 497, "shift_cm⁻¹": -5.9}]}, {"r²SCAN_wavenumber_cm⁻¹": 493, "degeneracy": 1, "lies": "in the gap between the host's phonon bands, from 342 to 538 cm⁻¹", "motion": "It mainly stretches N#5–Li#1.", "shares_of_its_kinetic_energy": {"Li#1": 0.47, "N#5": 0.36, "N#4": 0.05}, "moves_for_a_longest_of_1": {"Li#1": "-0.61 0.33 0.72", "N#2": "-0.01 0.08 -0.03", "N#3": "-0.06 -0.03 -0.02", "N#4": "-0.03 0.02 -0.23", "N#5": "0.48 -0.28 -0.27"}, "changes_of_bonds_with_those_moves": {"Li#1–N#4": -0.97, "Li#1–N#5": 1.49}, "direction_of_Li#1's_move": "44° from the c axis", "isotopes_in_r²SCAN": [{"change": "⁶Li in place of ⁷Li at Li#1", "wavenumber_cm⁻¹": 516, "shift_cm⁻¹": 23.0}, {"change": "¹⁵N in place of ¹⁴N at N#5", "wavenumber_cm⁻¹": 487, "shift_cm⁻¹": -6.4}]}, {"r²SCAN_wavenumber_cm⁻¹": 431, "degeneracy": 1, "lies": "in the gap between the host's phonon bands, from 342 to 538 cm⁻¹", "shares_of_its_kinetic_energy": {"Li#1": 0.26, "N#2": 0.17, "N#4": 0.1, "Sc#6": 0.08, "N#3": 0.07, "N#5": 0.02}, "moves_for_a_longest_of_1": {"Li#1": "-0.42 0.46 -0.78", "N#2": "-0.02 0.53 -0.22", "N#3": "-0.30 -0.15 -0.15", "N#4": "0.06 -0.02 -0.42", "N#5": "-0.17 0.11 0.04", "Sc#6": "0.18 -0.10 0.09"}, "changes_of_bonds_with_those_moves": {"Li#1–N#2": -0.11, "Li#1–N#4": 0.34, "Li#1–N#5": 0.13}, "direction_of_Li#1's_move": "38° from the c axis", "isotopes_in_r²SCAN": [{"change": "⁶Li in place of ⁷Li at Li#1", "wavenumber_cm⁻¹": 438, "shift_cm⁻¹": 6.9}]}, {"r²SCAN_wavenumber_cm⁻¹": 424, "degeneracy": 1, "lies": "in the gap between the host's phonon bands, from 342 to 538 cm⁻¹", "shares_of_its_kinetic_energy": {"Li#1": 0.29, "N#3": 0.23, "N#2": 0.12, "Ga#8": 0.07}, "moves_for_a_longest_of_1": {"Li#1": "0.63 0.77 0.09", "N#2": "0.02 0.44 -0.15", "N#3": "0.51 0.30 0.21", "N#4": "0.01 0.03 0.05", "N#5": "0.07 0.00 -0.02", "Ga#8": "-0.03 -0.15 0.03"}, "changes_of_bonds_with_those_moves": {"Li#1–N#3": 0.29, "Li#1–N#2": -0.25}, "direction_of_Li#1's_move": "85° from the c axis", "isotopes_in_r²SCAN": [{"change": "⁶Li in place of ⁷Li at Li#1", "wavenumber_cm⁻¹": 432, "shift_cm⁻¹": 8.0}]}, {"r²SCAN_wavenumber_cm⁻¹": 416, "degeneracy": 1, "lies": "in the gap between the host's phonon bands, from 342 to 538 cm⁻¹", "shares_of_its_kinetic_energy": {"Li#1": 0.37, "N#5": 0.23, "Ga#7": 0.07, "N#4": 0.04, "Sc#6": 0.03}, "moves_for_a_longest_of_1": {"Li#1": "0.65 -0.41 -0.64", "N#2": "0.02 -0.09 0.01", "N#4": "0.05 -0.03 -0.24", "N#5": "0.43 -0.26 -0.23", "Sc#6": "0.09 -0.05 -0.03", "Ga#7": "-0.03 0.02 0.13"}, "changes_of_bonds_with_those_moves": {"Li#1–N#4": 0.43, "Li#1–N#5": -0.37}, "direction_of_Li#1's_move": "50° from the c axis", "isotopes_in_r²SCAN": [{"change": "⁶Li in place of ⁷Li at Li#1", "wavenumber_cm⁻¹": 425, "shift_cm⁻¹": 9.7}, {"change": "¹⁵N in place of ¹⁴N at N#5", "wavenumber_cm⁻¹": 412, "shift_cm⁻¹": -3.6}]}], "light_atoms_in_r²SCAN": [{"atom": "Li#1", "neighbours_Å": {"N#3": 2.009, "N#2": 2.009, "N#4": 2.027, "N#5": 2.049}, "principal_axes": [{"axis": "-0.49 -0.87 -0.01", "force_constant_eV/Å²": 6.17, "own_wavenumber_cm⁻¹": 489, "quartiles_cm⁻¹": [420, 530, 530]}, {"axis": "0.65 -0.38 0.66", "force_constant_eV/Å²": 6.06, "own_wavenumber_cm⁻¹": 485, "quartiles_cm⁻¹": [430, 520, 520]}, {"axis": "-0.58 0.32 0.75", "force_constant_eV/Å²": 5.27, "own_wavenumber_cm⁻¹": 452, "quartiles_cm⁻¹": [420, 490, 490]}]}], "bonds_by_method_Å": {"mean from Li#1 to N#3, N#2, N#4 and N#5": {"r²SCAN": 2.024, "HSE06": 2.033, "PBEsol": 2.025, "RPBE": 1.997}}, "host_crystal": {"primitive_cell_Å": ["3.1839 0.0000 0.0000", "-1.5920 2.7574 0.0000", "0.0000 0.0000 5.1846"], "supercell_matrices": {"72 sites": [[-2, 1, 1], [2, -1, 1], [3, 3, 1]]}}, "run_times": ["r²SCAN relaxation, force constants and local modes, in VASP, in the small cell (72 atoms): 9,340 s on 16 vCPUs (AMD EPYC).", "HSE06 relaxation and displacements, in VASP, in the small cell (72 atoms): 3,782 s on 32 vCPUs (AMD EPYC).", "PBEsol relaxation and displacements, in VASP, in the small cell (72 atoms): 533 s on 16 vCPUs (AMD EPYC).", "RPBE relaxation and displacements, in VASP, in the small cell (72 atoms): 698 s on 16 vCPUs (Intel Xeon).", "r²SCAN single point at another spin, in VASP, in the small cell (72 atoms): 285 s on 16 vCPUs (AMD EPYC)."]}